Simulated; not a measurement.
{"property": "binding of a point defect to a dislocation", "host": "Nb", "host_structure": "bcc", "dislocation": "1/2⟨111⟩ edge dislocation", "burgers_vector": "1/2⟨111⟩, 2.83 Å long", "line": "⟨112⟩", "glide_plane": "{110}", "defect": "Mg in place of Nb", "series": ["Substitutes for Nb, and its vacancy, at the 1/2⟨111⟩ edge dislocation in Nb, by defect", "Mg in place of Nb at the dislocations of Nb, by dislocation", "Substitutional Mg at the 1/2⟨111⟩ edge dislocation in bcc elements, by host"], "definition": "The defect's energy in the perfect crystal less that at its best place found at the core, each over the same cell without it, so that a positive value means attraction. The defect is defined by the atoms added and removed, and may take any shape.", "cell": "A periodic cell of 414 atoms, 8.0 Å long along the line, has two straight dislocations of opposite sign. Each lies 20 Å from the nearest other, and the cell was strained to cancel its mean normal stresses across the line, which leaves shear stresses of up to 0.2 GPa. One dislocation takes the defect.", "method": "Plane-wave PAW DFT in our DFT code, at 0 K, with no vibrations or spin–orbit coupling. Every run has a cutoff of 330 eV (the middle of its fade, and below the program's default for many elements) and Gaussian smearing of 0.25 eV. PBEsol relaxed the structures, at its own lattice. The values in r²SCAN and RPBE are single points on those, scaled to each one's own volume. Each supercell's energy follows our DFT code's search for lower electronic states, magnetic ones included. The reference is a perfect supercell of 216 atoms with the same length along the line. Forces are under 0.02 eV/Å, with the atoms over 11 Å across the line from the defect held, on a 1×1×2 k-mesh that is shifted by a quarter step. Half-shifted meshes of 2×2×8 and 3×3×8 in the two cells, run from the same moments with no new search, change PBEsol's binding by +0.04 eV, which is added to each method's value. They also decide between places within 0.08 eV.", "search": "At the core the learned potential PET-MAD made 47 relaxations, from unlike sites and from random leaps. DFT relaxed 5 structures: the lowest of those and some sites picked for their strain or bonding. The perfect crystal was searched likewise, with 1 in DFT.", "known_errors": "This kind of calculation narrowly missed its check against measurements. r²SCAN gave 9 of 13 bindings within a factor of 1.5 (median error 18%), while H in Al, N in Fe, O in Ta and Ag in Al were 36 to 70% too weak. Differences between like cases had 13 of 16 signs right, but a median error of 53%, where 50% was allowed. That covers only the hosts Al, Fe, Ni, Cu, Ag, Ta and W. In a test with embedded-atom potentials, this cell bound a vacancy 8% more strongly in W and 2% more strongly in Fe than a cell over twice as wide. In 5 DFT repeats, a line at least half as long again changed the binding by 0.015 eV (3%) on average. In 11 random cases, a search twice as wide and from another seed changed none by over 0.03 eV (3%). On nine bindings in Al, Cu, Mo and W, eight of them in smaller cells, r²SCAN in VASP differed by 0.012 eV (2%) on average, and by at most 0.035 eV (9%). On 27 in Al, Nb and Ta it differed by 0.029 eV (4%) on average, and most for Fe, whose moments differed too: by 0.12 eV (14%) in Ta, and by 0.23 eV in Nb, where our DFT code found no binding. In 58 tests of r²SCAN, PBEsol and RPBE on small cells, these settings gave forces within 0.5% of those at 600 eV with the default cores.", "binding_energy_eV": {"PBEsol": 0.33, "r²SCAN": 0.3, "RPBE": 0.32}, "agreement": "All find attraction. They span 0.03 eV, or 9% of their mean size.", "second_code": {"about": "r²SCAN single points on the same structures and k-points, in VASP at 520 eV with its own PAW files and from the same starting moments, without the finer meshes' correction.", "binding_eV": {"VASP": 0.19, "our DFT code": 0.26}}, "by_place": {"about": "PBEsol's binding at each unlike place that it relaxed, on the relaxations' mesh, plus the finer meshes' change of the best place's binding. So the other rows can be 0.1 eV off.", "columns": ["x from the core's middle (Å)", "y", "the clean site's volume (% over the crystal's)", "nearest atoms", "binding (eV)"], "rows": [[0.4, 1.8, 12.2, "14 Nb at 2.87–3.48 Å", 0.33], [-0.6, 1.8, 12.0, "14 Nb at 2.87–3.53 Å", 0.33], [-1.0, -0.7, -3.5, "12 Nb at 2.64–3.27 Å", 0.03], [-1.9, -0.6, -3.3, "11 Nb at 2.65–3.15 Å", -0.01], [13.4, 0.0, 0.1, "14 Nb at 2.89–3.29 Å", -0.03, "between the dislocations"]]}, "structures_in_PBEsol": {"about": "Of the main states. Atoms are given in Å from the guest, with z along the line, and at the core y normal to {110}. The crystal's nearest neighbours are 2.83 Å apart. A Löwdin charge depends on its basis, and suits only a comparison of the two places.", "clean_core": {"atoms_unlike_the_crystal's_by_common_neighbour_analysis_in_8.02_ang_of_line": {"other": 13}}, "at_the_core": {"ang_from_the_core's_middle": 1.9, "side": "away from the extra half-plane (stretched)", "clean_site's_Voronoi_volume_percent_over_the_crystal's": 12.2, "nearest_atoms": "14 Nb at 2.87–3.48 Å", "ang_off_its_site": 0.07, "host_atoms_that_moved_over_0.3_bonds": 0, "Lowdin_charge_e": 1.13, "moment_added_to_the_cell_muB": 0.0, "atoms": ["Mg 0.00 0.00 0.00", "Nb 1.03 2.30 -1.36", "Nb -1.04 2.30 1.37", "Nb 0.41 -2.50 1.40", "Nb -0.48 -2.50 -1.38", "Nb -1.18 -0.04 -2.82", "Nb 1.17 -0.03 2.82", "Nb 3.24 0.11 0.05", "Nb -3.26 0.09 -0.06", "Nb -2.00 2.23 -1.36", "Nb 2.00 2.24 1.36", "Nb 2.18 0.05 -2.59", "Nb -2.19 0.03 2.59", "Nb 2.07 -2.44 -1.21", "Nb -2.14 -2.46 1.20", "Nb 2.93 -2.34 1.44", "Nb -3.00 -2.37 -1.46"]}, "in_the_perfect_crystal": {"nearest_atoms": "14 Nb at 2.90–3.26 Å", "ang_off_its_site": 0.0, "host_atoms_that_moved_over_0.3_bonds": 0, "Lowdin_charge_e": 1.16, "moment_added_to_the_cell_muB": 0.0, "atoms": ["Mg 0.00 0.00 0.00", "Nb -0.97 2.37 1.36", "Nb 0.97 -2.37 -1.36", "Nb -2.90 0.01 0.00", "Nb 2.90 0.00 0.00", "Nb 0.97 2.37 -1.36", "Nb -0.97 -2.37 1.36", "Nb -0.96 0.00 -2.74", "Nb 0.97 0.00 2.74", "Nb -1.88 0.00 2.63", "Nb 1.89 0.00 -2.63", "Nb -1.88 2.30 -1.33", "Nb 1.88 -2.30 1.33", "Nb -1.88 -2.30 -1.33", "Nb 1.88 2.30 1.33"]}}, "run_times": ["PBEsol relaxation of the host alone in the dipole's cell, with a search for lower electronic states, in our DFT code (414 atoms): 116 s on one H200.", "a search of a defect's sites and shapes, with the learned potential PET-MAD, 2 runs (216 to 414 atoms): 85 to 183 s each on 16 vCPUs (AMD EPYC).", "PBEsol relaxation of the defect in the dipole's cell, with a search for lower electronic states, in our DFT code, 5 runs (414 atoms): 83 to 87 s each on one H100.", "PBEsol single point of the host alone in the dipole's cell, on a finer mesh, in our DFT code (414 atoms): 38 s on one H200.", "PBEsol single point of the defect in the dipole's cell, on a finer mesh, in our DFT code, 2 runs (414 atoms): 33 to 34 s each on one H100.", "r²SCAN single point of the defect in the dipole's cell, with a search for lower electronic states, in our DFT code (414 atoms): 132 s on one H100.", "r²SCAN single point of the host alone in the dipole's cell, with a search for lower electronic states, in our DFT code (414 atoms): 129 s on one H200.", "RPBE single point of the defect in the dipole's cell, with a search for lower electronic states, in our DFT code (414 atoms): 70 s on one H100.", "RPBE single point of the host alone in the dipole's cell, with a search for lower electronic states, in our DFT code (414 atoms): 71 s on one H200.", "PBEsol relaxation of the host alone in the perfect supercell, with a search for lower electronic states, in our DFT code (216 atoms): 700 s on 16 vCPUs (AMD EPYC).", "PBEsol relaxation of the defect in the perfect supercell, with a search for lower electronic states, in our DFT code (216 atoms): 28 s on one H100.", "PBEsol single point of the host alone in the perfect supercell, on a finer mesh, in our DFT code (216 atoms): 21 s on one H100.", "PBEsol single point of the defect in the perfect supercell, on a finer mesh, in our DFT code (216 atoms): 22 s on one H100.", "r²SCAN single point of the defect in the perfect supercell, with a search for lower electronic states, in our DFT code (216 atoms): 41 s on one H100.", "r²SCAN single point of the host alone in the perfect supercell, with a search for lower electronic states, in our DFT code (216 atoms): 1,502 s on 16 vCPUs (AMD EPYC).", "RPBE single point of the defect in the perfect supercell, with a search for lower electronic states, in our DFT code (216 atoms): 26 s on one H100.", "RPBE single point of the host alone in the perfect supercell, with a search for lower electronic states, in our DFT code (216 atoms): 779 s on 16 vCPUs (AMD EPYC)."]}